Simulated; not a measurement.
{"formula": "Ba3TaP3O", "space_group": "Pnma", "property": "Bader charges", "method": {"name": "r²SCAN+rVV10, with Bader's analysis of the density", "program": "our DFT code", "known_error": "In our tests on over 100 crystals, our DFT code's and VASP's mean charges of an element differed by 0.01 e in the median, and by about 0.3 e at most, in perchlorates, where our DFT code's match a calculation with all the electrons."}, "notes": ["A Bader charge is not an oxidation state: in a salt it's usually smaller, and in an alloy it also counts how the atoms share the space.", "Our own script averages the atoms' charges, and gives any maximum of the density on a bond between two like atoms of a non-metal or metalloid to those atoms.", "The values leave out spin–orbit coupling.", "The remaining notes are on the crystal's structure and ground state.", "The gap in r²SCAN+rVV10 is typically 20 to 30% too narrow, by our tests."], "structure": {"cell": {"a": 6.636, "b": 10.915, "c": 13.258}, "sites": [["Ba", "4c", 0.2246, 0.25, 0.1291], ["Ba", "8d", 0.2463, 0.5449, 0.3674], ["Ta", "4c", 0.1664, 0.25, 0.5454], ["P", "4c", 0.2269, 0.25, 0.3688], ["P", "8d", 0.2368, 0.5582, 0.1163], ["O", "4c", 0.3851, 0.25, 0.9468]], "relaxed_in": "r²SCAN+rVV10", "starting_structure": "a guess, made by putting other elements into another crystal's structure, and relaxing or resizing it with learned potentials"}, "values": {"mean_charges_e": {"Ba": 1.42, "Ta": 1.85, "P": -1.6, "O": -1.3}, "mean_basin_volumes_Å3": {"Ba": 28.9, "Ta": 16.6, "P": 40.2, "O": 16.4}}, "ground_state": {"method": "r²SCAN+rVV10", "program": "our DFT code", "energy_above_hull_meV_per_atom": 0, "magnetic_order": "none"}, "run_times": {"this_property": ["Our DFT code, r²SCAN+rVV10 single point with Bader charges (32 atoms, 54 k-points): 41 s on 16 vCPUs (AMD EPYC)."]}}